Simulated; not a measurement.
{"material": "P4₂/mnm MgF₂(100) on R-3c AlF₃(01-12)", "family": "junctions of semiconductors and insulators", "design": {"substrate": "AlF3", "film": "MgF2", "fit": 1}, "method": "One abrupt interface between two stoichiometric slabs in vacuum, at 0 K, with the film strained to the substrate. Indices are on the axes of each space group's standard setting. Each crystal was relaxed beforehand in r²SCAN+rVV10 in VASP. The learned potential PET-MAD ranked its faces and endings, and with D3 chose the arrangement, and but for magnetic metals and some other magnets set the film's thinning and inner displacements and each slab's far face, which DFT holds as they are. r²SCAN+rVV10 in our DFT code (PAW, 480 eV, dipole correction) relaxed up to 6 Å on each side of the interface, and the same atoms of each slab alone, for up to three pairs of endings. The values are those of the pair with the highest work of separation less the cost of its two cuts, which is the potential's less what the bare slabs gain in DFT. Band edges are those of the unstrained bulk crystals in HSE06, plus any spin–orbit shift from r²SCAN in VASP, lined up by the atoms' potentials in each slab's middle, and followed to the interface along any field there.", "check_against_measurements": {"summary": "The valence offsets were compared with published measurements on 103 pairs, whatever face was measured, and the conduction offsets on 40, many of them derived from measured gaps. They were 0.91 and 0.93 eV off (root mean square). Half of the valence offsets were within 0.38 eV, but 19 missed by over 1 eV, and the worst by 3.9 eV. Sorted afterwards, those with a face that is said to be made neutral by a partly filled plane, or with a warning of a field, did no better than predicting no change, and those with a gap of over 6 eV were about 1.2 eV off. The work and the dipole are unchecked. About a fifth of the library was added after this comparison: most of its magnets, ordered alloys and semimetals, every crystal of over 24 atoms, and those with Pr, Nd or a noble gas.", "properties": {"valence offset": {"bar": "missed, with a mean error in a change of 0.92 eV, against a bar of 0.35 and 1.76 for predicting no change", "least_change_taken_as_resolved": "0.95 eV"}, "conduction offset": {"bar": "missed, with a mean error in a change of 0.70 eV, against a bar of 0.35 and 1.42 for predicting no change", "least_change_taken_as_resolved": "0.95 eV"}}}, "known_limit": "Our DFT code often warns that a k-mesh, which is shifted off Γ, lacks the crystal's symmetry. For 107 bulk crystals with that warning, the HSE06 gaps were within 0.1 eV of VASP's. Its effect on the slabs is untested.", "warnings": ["Nothing tests how far the two crystals would react in time, or whether this interface could be grown. Other faces, endings or oxygen contents can give very different values."], "caution": "Some of these results are doubtful; see the notes after them.", "substrate": {"formula": "AlF3", "space_group": "R-3c", "lattice_lengths_A": [4.795, 4.795, 12.48], "face": "(01-12)", "cells_in_the_ending": 1, "outer_planes_before_relaxing": "F, F₂ at 1.4 Å, Al₂ at 1.7 Å, F₂ at 2.1 Å (the cut goes through a plane of F₂, and leaves it partly filled, with F)", "on_the_relaxed_bare_face": "each element's outermost atom lies at a depth of 0.0 Å for F and 1.6 Å for Al", "hse06_gap_eV": 10.75, "r2scan_rvv10_gap_without_spin_orbit_coupling_eV": 9.22, "spin_orbit_coupling_included": false, "bare_ionisation_energy_eV": 13.6, "bare_electron_affinity_eV": 2.85}, "film": {"formula": "MgF2", "space_group": "P4_2/mnm", "lattice_lengths_A": [4.586, 4.586, 3.027], "face": "(100)", "cells_in_the_ending": 1, "outer_planes_before_relaxing": "F, Mg at 0.9 Å, F at 1.8 Å, F at 2.3 Å", "on_the_relaxed_bare_face": "each element's outermost atom lies at a depth of 0.0 Å for F and 1.0 Å for Mg", "note": "The lattice lengths are the unstrained crystal's, and the bare levels the strained film's.", "hse06_gap_eV": 9.63, "r2scan_rvv10_gap_without_spin_orbit_coupling_eV": 8.14, "spin_orbit_coupling_included": false, "bare_ionisation_energy_eV": 11.85, "bare_electron_affinity_eV": 2.22}, "fit": "5 cells of MgF₂(100) on 3 of AlF₃(01-12), with [010] along [2-1-10], in 71.9 Å² and 264 atoms; the film is strained by +4.5% and −0.9% in the plane and −2.3% along its normal", "values": {"valence_offset_eV": -0.26, "conduction_offset_eV": -1.37, "work_of_separation_J_per_m2": 1.26, "shortest_distance_across_A": 1.85, "interface_dipole_eV": -2.0, "alignment": "staggered (type II), with the lower conduction edge in MgF₂ and the higher valence edge in AlF₃"}, "standard_errors": {}, "definitions": {"valence_offset_eV": "The film's valence edge less the substrate's.", "conduction_offset_eV": "The film's conduction edge less the substrate's.", "work_of_separation_J_per_m2": "The energy to part the interface into two relaxed slabs, with the film still strained.", "shortest_distance_across_A": "The shortest distance between an atom of the substrate and one of the film.", "interface_dipole_eV": "How far joining raises the film's levels against the substrate's, from where a common vacuum level puts them."}, "search": ["the learned potential PET-MAD, with D3's dispersion, relaxed 32 placings, and has a work of separation of 1.22 J/m² for this one", "AlF₃ ends, before relaxing and in one cell of its face, in F, F₂ at 1.4 Å, Al₂ at 1.7 Å, F₂ at 2.1 Å (the cut goes through a plane of F₂, and leaves it partly filled, with F)", "MgF₂ ends, before relaxing and in one cell of its face, in F, Mg at 0.9 Å, F at 1.8 Å, F at 2.3 Å"], "other_endings": [], "bonding": "shortest distance across 1.85 Å (F–Al, the film's atom first); contacts within 1.17 times their covalent radii and 0.7 Å of both atoms' shortest: F–Al 4.2 per nm² at 1.85–1.88 Å, Mg–F 4.2 per nm² at 1.86–1.98 Å", "structure": {"cell_A": [[4.795, 0.0, 0.0], [0.0, 14.991, 0.0], [0.0, 0.0, 53.76]], "symbols": "F F F Al Al F F F F F F Al Al F F F F F F Al Al F F F F F F Al Al F F F F F F Al Al F F F F F F Al Al F F F F F F Al Al F F F F F F Al Al F F F F F F Al Al F F F F F F Al Al F F F F F F Al Al F F F F F F Al Al F F F F F F Al Al F F F F F F Al Al F F F F F F Al Al F F F F F F Al Al F F F F F F Al Al F F F F F F Al Al F F F F Mg F F Mg F F Mg F F Mg F F Mg F F Mg F F Mg F F Mg F F Mg F F Mg F F Mg F F Mg F F Mg F F Mg F F Mg F F Mg F F Mg F F Mg F F Mg F F Mg F F Mg F F Mg F F Mg F F Mg F F Mg F F Mg F F Mg F F Mg F F Mg F F Mg F F Mg F F Mg F F Mg F F Mg F F Mg F F Mg F F Mg F F Mg F F Mg F F Mg F", "substrate_atoms": 144, "positions_from_the_learned_potential_A": [[4.31, 1.12, 7.35], [1.52, 2.05, 8.73], [1.11, 4.5, 8.68], [0.03, 0.99, 8.93], [2.39, 3.46, 9.28], [3.43, 4.88, 9.39], [3.85, 2.48, 9.44], [1.85, 3.39, 10.92], [0.47, 0.88, 10.78], [3.83, 4.3, 12.22], [3.35, 1.81, 12.23], [2.4, 3.29, 12.62], [0.01, 0.79, 12.54], [0.96, 2.27, 12.94], [1.44, 4.77, 12.94], [4.31, 0.69, 14.32], [2.88, 3.19, 14.32], [1.44, 1.61, 15.7], [0.96, 4.11, 15.7], [4.8, 0.59, 16.05], [2.4, 3.09, 16.05], [3.35, 4.57, 16.4], [3.84, 2.07, 16.4], [1.91, 2.99, 17.78], [0.48, 0.49, 17.78], [3.84, 3.91, 19.16], [3.35, 1.41, 19.16], [2.4, 2.89, 19.51], [4.8, 0.4, 19.51], [0.96, 1.88, 19.86], [1.44, 4.38, 19.86], [4.31, 0.3, 21.24], [2.88, 2.8, 21.24], [1.45, 1.21, 22.65], [0.95, 3.7, 22.64], [4.79, 0.19, 22.97], [2.4, 2.7, 22.99], [3.34, 4.19, 23.31], [3.85, 1.69, 23.32], [1.97, 2.66, 24.75], [0.45, 0.08, 24.7], [3.81, 3.56, 26.36], [3.3, 1.0, 26.1], [2.35, 2.5, 26.53], [4.76, 0.01, 26.44], [0.86, 1.52, 26.71], [1.43, 4.04, 26.87], [2.7, 2.18, 28.21], [4.31, 6.12, 7.35], [1.52, 7.04, 8.73], [1.11, 9.5, 8.68], [0.03, 5.98, 8.93], [2.39, 8.46, 9.28], [3.43, 9.88, 9.39], [3.85, 7.48, 9.44], [1.85, 8.39, 10.92], [0.47, 5.88, 10.78], [3.83, 9.3, 12.22], [3.35, 6.81, 12.23], [2.4, 8.29, 12.62], [0.01, 5.79, 12.54], [0.96, 7.27, 12.94], [1.44, 9.77, 12.94], [4.31, 5.69, 14.32], [2.88, 8.19, 14.32], [1.44, 6.61, 15.7], [0.96, 9.11, 15.7], [4.8, 5.59, 16.05], [2.4, 8.09, 16.05], [3.35, 9.57, 16.4], [3.84, 7.07, 16.4], [1.91, 7.99, 17.78], [0.48, 5.49, 17.78], [3.84, 8.91, 19.16], [3.35, 6.41, 19.16], [2.4, 7.89, 19.51], [4.8, 5.39, 19.51], [0.96, 6.87, 19.86], [1.44, 9.37, 19.86], [4.31, 5.29, 21.24], [2.88, 7.79, 21.24], [1.45, 6.19, 22.63], [0.94, 8.7, 22.6], [4.8, 5.19, 22.98], [2.4, 7.7, 22.95], [3.34, 9.19, 23.3], [3.85, 6.69, 23.32], [1.91, 7.6, 24.66], [0.45, 5.05, 24.73], [3.88, 8.48, 26.01], [3.33, 6.0, 26.06], [2.41, 7.51, 26.37], [4.8, 5.05, 26.49], [0.93, 6.56, 26.68], [1.52, 9.02, 26.7], [2.75, 7.43, 28.11], [4.31, 11.12, 7.35], [1.52, 12.04, 8.73], [1.11, 14.5, 8.68], [0.03, 10.98, 8.93], [2.39, 13.46, 9.28], [3.43, 14.87, 9.39], [3.85, 12.48, 9.44], [1.85, 13.38, 10.92], [0.47, 10.88, 10.78], [3.83, 14.3, 12.22], [3.35, 11.8, 12.23], [2.4, 13.28, 12.62], [0.01, 10.79, 12.54], [0.96, 12.27, 12.94], [1.44, 14.76, 12.94], [4.31, 10.69, 14.32], [2.88, 13.18, 14.32], [1.44, 11.6, 15.7], [0.96, 14.1, 15.7], [4.8, 10.59, 16.05], [2.4, 13.09, 16.05], [3.35, 14.57, 16.4], [3.84, 12.07, 16.4], [1.91, 12.99, 17.78], [0.48, 10.49, 17.78], [3.84, 13.9, 19.16], [3.35, 11.41, 19.16], [2.4, 12.89, 19.51], [4.8, 10.39, 19.51], [0.96, 11.87, 19.86], [1.44, 14.37, 19.86], [4.31, 10.29, 21.24], [2.88, 12.79, 21.24], [1.45, 11.2, 22.62], [0.95, 13.7, 22.63], [4.79, 10.19, 22.96], [2.4, 12.69, 22.98], [3.34, 14.18, 23.31], [3.85, 11.68, 23.31], [1.95, 12.56, 24.73], [0.45, 10.1, 24.69], [3.83, 13.52, 26.12], [3.37, 10.98, 26.25], [2.38, 12.5, 26.5], [0.02, 9.96, 26.44], [0.96, 11.44, 26.75], [1.4, 14.0, 26.76], [2.79, 12.56, 28.2], [2.19, 10.44, 46.41], [1.63, 11.94, 45.4], [0.55, 10.44, 44.54], [3.02, 11.94, 44.03], [3.96, 10.44, 43.12], [0.1, 11.94, 42.21], [2.49, 10.44, 41.79], [1.56, 11.94, 40.87], [0.63, 10.44, 39.97], [3.03, 11.94, 39.53], [3.96, 10.44, 38.63], [0.1, 11.94, 37.72], [2.49, 10.44, 37.29], [1.56, 11.94, 36.39], [0.63, 10.44, 35.48], [3.03, 11.94, 35.05], [3.96, 10.44, 34.15], [0.08, 11.93, 33.23], [2.49, 10.43, 32.81], [1.51, 11.97, 31.88], [0.66, 10.36, 31.02], [3.01, 11.95, 30.65], [4.03, 10.6, 29.74], [0.3, 12.0, 29.1], [2.19, 13.44, 46.41], [1.63, 14.94, 45.4], [0.55, 13.44, 44.54], [3.02, 14.93, 44.03], [3.96, 13.44, 43.12], [0.1, 14.94, 42.21], [2.49, 13.44, 41.79], [1.56, 14.94, 40.87], [0.63, 13.44, 39.97], [3.03, 14.93, 39.53], [3.96, 13.44, 38.63], [0.1, 14.94, 37.72], [2.49, 13.44, 37.29], [1.56, 14.94, 36.39], [0.63, 13.44, 35.48], [3.03, 14.93, 35.05], [3.96, 13.44, 34.15], [0.1, 14.94, 33.27], [2.48, 13.45, 32.81], [1.57, 14.94, 31.9], [0.56, 13.53, 31.04], [2.96, 14.93, 30.41], [3.93, 13.41, 29.57], [4.41, 14.93, 28.28], [2.19, 1.44, 46.41], [1.63, 2.94, 45.4], [0.55, 1.44, 44.54], [3.02, 2.94, 44.03], [3.96, 1.44, 43.12], [0.1, 2.94, 42.21], [2.49, 1.44, 41.79], [1.56, 2.94, 40.87], [0.63, 1.44, 39.97], [3.03, 2.94, 39.53], [3.96, 1.45, 38.63], [0.1, 2.95, 37.72], [2.49, 1.45, 37.29], [1.56, 2.94, 36.39], [0.63, 1.44, 35.48], [3.03, 2.94, 35.05], [3.96, 1.45, 34.15], [0.08, 2.96, 33.23], [2.48, 1.44, 32.82], [1.52, 2.91, 31.9], [0.58, 1.38, 31.01], [3.01, 2.92, 30.65], [3.93, 1.47, 29.56], [0.22, 2.91, 28.99], [2.19, 4.44, 46.41], [1.63, 5.94, 45.4], [0.55, 4.44, 44.54], [3.02, 5.94, 44.03], [3.96, 4.44, 43.12], [0.1, 5.94, 42.21], [2.49, 4.44, 41.79], [1.56, 5.94, 40.87], [0.63, 4.44, 39.97], [3.03, 5.94, 39.53], [3.96, 4.44, 38.63], [0.1, 5.94, 37.72], [2.49, 4.44, 37.29], [1.56, 5.94, 36.39], [0.63, 4.44, 35.48], [3.03, 5.94, 35.05], [3.96, 4.44, 34.15], [0.09, 5.97, 33.2], [2.49, 4.45, 32.82], [1.6, 5.94, 31.89], [0.68, 4.5, 31.02], [3.08, 5.9, 30.48], [4.02, 4.29, 29.77], [4.41, 5.42, 28.28], [2.19, 7.44, 46.41], [1.63, 8.94, 45.4], [0.55, 7.44, 44.54], [3.02, 8.94, 44.03], [3.96, 7.44, 43.12], [0.1, 8.94, 42.21], [2.49, 7.44, 41.79], [1.56, 8.94, 40.87], [0.63, 7.44, 39.97], [3.03, 8.94, 39.53], [3.96, 7.44, 38.63], [0.1, 8.94, 37.72], [2.49, 7.44, 37.29], [1.56, 8.94, 36.39], [0.63, 7.44, 35.48], [3.03, 8.94, 35.05], [3.96, 7.44, 34.15], [0.1, 8.9, 33.2], [2.51, 7.44, 32.75], [1.61, 8.94, 31.87], [0.71, 7.43, 30.76], [3.09, 8.97, 30.45], [3.93, 7.42, 29.55], [4.42, 9.52, 28.21]], "relaxed_positions_A": [[4.31, 1.12, 7.35], [1.52, 2.05, 8.73], [1.11, 4.5, 8.68], [0.03, 0.99, 8.93], [2.39, 3.46, 9.28], [3.43, 4.88, 9.39], [3.85, 2.48, 9.44], [1.85, 3.39, 10.92], [0.47, 0.88, 10.78], [3.83, 4.3, 12.22], [3.35, 1.81, 12.23], [2.4, 3.29, 12.62], [0.01, 0.79, 12.54], [0.96, 2.27, 12.94], [1.44, 4.77, 12.94], [4.31, 0.69, 14.32], [2.88, 3.19, 14.32], [1.44, 1.61, 15.7], [0.96, 4.11, 15.7], [4.8, 0.59, 16.05], [2.4, 3.09, 16.05], [3.35, 4.57, 16.4], [3.84, 2.07, 16.4], [1.91, 2.99, 17.78], [0.48, 0.49, 17.78], [3.84, 3.91, 19.16], [3.35, 1.41, 19.16], [2.4, 2.89, 19.51], [4.8, 0.4, 19.51], [0.96, 1.88, 19.86], [1.44, 4.38, 19.86], [4.31, 0.3, 21.24], [2.88, 2.8, 21.24], [1.45, 1.21, 22.65], [0.95, 3.71, 22.63], [4.79, 0.2, 22.97], [2.4, 2.7, 22.98], [3.34, 4.19, 23.31], [3.84, 1.68, 23.32], [1.97, 2.66, 24.74], [0.46, 0.09, 24.69], [3.82, 3.57, 26.33], [3.32, 1.02, 26.09], [2.35, 2.51, 26.51], [4.77, 0.02, 26.43], [0.87, 1.52, 26.71], [1.42, 4.04, 26.86], [2.72, 2.21, 28.2], [4.31, 6.12, 7.35], [1.52, 7.04, 8.73], [1.11, 9.5, 8.68], [0.03, 5.98, 8.93], [2.39, 8.46, 9.28], [3.43, 9.88, 9.39], [3.85, 7.48, 9.44], [1.85, 8.39, 10.92], [0.47, 5.88, 10.78], [3.83, 9.3, 12.22], [3.35, 6.81, 12.23], [2.4, 8.29, 12.62], [0.01, 5.79, 12.54], [0.96, 7.27, 12.94], [1.44, 9.77, 12.94], [4.31, 5.69, 14.32], [2.88, 8.19, 14.32], [1.44, 6.61, 15.7], [0.96, 9.11, 15.7], [4.8, 5.59, 16.05], [2.4, 8.09, 16.05], [3.35, 9.57, 16.4], [3.84, 7.07, 16.4], [1.91, 7.99, 17.78], [0.48, 5.49, 17.78], [3.84, 8.91, 19.16], [3.35, 6.41, 19.16], [2.4, 7.89, 19.51], [4.8, 5.39, 19.51], [0.96, 6.87, 19.86], [1.44, 9.37, 19.86], [4.31, 5.29, 21.24], [2.88, 7.79, 21.24], [1.45, 6.2, 22.62], [0.95, 8.71, 22.6], [4.79, 5.19, 22.97], [2.4, 7.7, 22.95], [3.35, 9.18, 23.3], [3.85, 6.69, 23.32], [1.91, 7.61, 24.65], [0.45, 5.05, 24.72], [3.88, 8.49, 26.0], [3.33, 6.01, 26.05], [2.41, 7.52, 26.36], [4.8, 5.06, 26.47], [0.93, 6.57, 26.68], [1.51, 9.02, 26.69], [2.75, 7.43, 28.1], [4.31, 11.12, 7.35], [1.52, 12.04, 8.73], [1.11, 14.5, 8.68], [0.03, 10.98, 8.93], [2.39, 13.46, 9.28], [3.43, 14.87, 9.39], [3.85, 12.48, 9.44], [1.85, 13.38, 10.92], [0.47, 10.88, 10.78], [3.83, 14.3, 12.22], [3.35, 11.8, 12.23], [2.4, 13.28, 12.62], [0.01, 10.79, 12.54], [0.96, 12.27, 12.94], [1.44, 14.76, 12.94], [4.31, 10.69, 14.32], [2.88, 13.18, 14.32], [1.44, 11.6, 15.7], [0.96, 14.1, 15.7], [4.8, 10.59, 16.05], [2.4, 13.09, 16.05], [3.35, 14.57, 16.4], [3.84, 12.07, 16.4], [1.91, 12.99, 17.78], [0.48, 10.49, 17.78], [3.84, 13.9, 19.16], [3.35, 11.41, 19.16], [2.4, 12.89, 19.51], [4.8, 10.39, 19.51], [0.96, 11.87, 19.86], [1.44, 14.37, 19.86], [4.31, 10.29, 21.24], [2.88, 12.79, 21.24], [1.45, 11.21, 22.62], [0.95, 13.7, 22.63], [4.8, 10.19, 22.96], [2.4, 12.69, 22.98], [3.34, 14.18, 23.31], [3.85, 11.69, 23.31], [1.96, 12.57, 24.72], [0.45, 10.11, 24.68], [3.83, 13.52, 26.12], [3.37, 10.99, 26.22], [2.38, 12.5, 26.48], [0.02, 9.96, 26.43], [0.97, 11.44, 26.74], [1.4, 14.0, 26.76], [2.8, 12.55, 28.19], [2.18, 10.44, 46.4], [1.62, 11.94, 45.39], [0.54, 10.44, 44.53], [3.02, 11.94, 44.02], [3.96, 10.44, 43.12], [0.09, 11.94, 42.21], [2.48, 10.44, 41.78], [1.56, 11.94, 40.86], [0.63, 10.44, 39.96], [3.03, 11.94, 39.52], [3.96, 10.44, 38.62], [0.09, 11.94, 37.72], [2.49, 10.44, 37.28], [1.56, 11.94, 36.38], [0.63, 10.44, 35.48], [3.03, 11.94, 35.04], [3.96, 10.44, 34.14], [0.07, 11.93, 33.22], [2.48, 10.43, 32.79], [1.5, 11.97, 31.86], [0.65, 10.35, 31.01], [3.0, 11.95, 30.64], [4.02, 10.6, 29.72], [0.3, 12.0, 29.11], [2.18, 13.44, 46.4], [1.62, 14.94, 45.39], [0.54, 13.44, 44.53], [3.02, 14.94, 44.02], [3.96, 13.44, 43.12], [0.09, 14.94, 42.21], [2.48, 13.44, 41.78], [1.56, 14.94, 40.86], [0.63, 13.44, 39.96], [3.03, 14.93, 39.52], [3.96, 13.44, 38.62], [0.09, 14.94, 37.72], [2.49, 13.44, 37.28], [1.56, 14.94, 36.38], [0.63, 13.44, 35.48], [3.03, 14.93, 35.04], [3.96, 13.44, 34.14], [0.1, 14.94, 33.26], [2.47, 13.44, 32.81], [1.57, 14.94, 31.89], [0.56, 13.53, 31.03], [2.96, 14.94, 30.4], [3.93, 13.41, 29.56], [4.4, 14.93, 28.27], [2.18, 1.44, 46.4], [1.62, 2.94, 45.39], [0.54, 1.44, 44.53], [3.02, 2.94, 44.02], [3.96, 1.44, 43.12], [0.09, 2.94, 42.21], [2.48, 1.44, 41.78], [1.56, 2.94, 40.86], [0.63, 1.44, 39.96], [3.03, 2.94, 39.52], [3.96, 1.45, 38.62], [0.09, 2.95, 37.72], [2.49, 1.45, 37.28], [1.56, 2.94, 36.38], [0.63, 1.44, 35.48], [3.03, 2.94, 35.04], [3.96, 1.45, 34.14], [0.07, 2.96, 33.22], [2.47, 1.44, 32.81], [1.51, 2.91, 31.88], [0.57, 1.37, 31.0], [3.0, 2.92, 30.64], [3.93, 1.47, 29.55], [0.23, 2.91, 29.0], [2.18, 4.44, 46.4], [1.62, 5.94, 45.39], [0.54, 4.44, 44.53], [3.02, 5.94, 44.02], [3.96, 4.44, 43.12], [0.09, 5.94, 42.21], [2.48, 4.44, 41.78], [1.56, 5.94, 40.86], [0.63, 4.44, 39.96], [3.03, 5.94, 39.52], [3.96, 4.44, 38.62], [0.09, 5.95, 37.72], [2.49, 4.44, 37.28], [1.56, 5.94, 36.38], [0.63, 4.44, 35.48], [3.03, 5.94, 35.04], [3.96, 4.44, 34.14], [0.09, 5.97, 33.19], [2.48, 4.45, 32.8], [1.6, 5.94, 31.87], [0.67, 4.51, 31.01], [3.08, 5.9, 30.47], [4.01, 4.29, 29.75], [4.4, 5.41, 28.26], [2.18, 7.44, 46.4], [1.62, 8.94, 45.39], [0.54, 7.44, 44.53], [3.02, 8.94, 44.02], [3.96, 7.44, 43.12], [0.09, 8.94, 42.21], [2.48, 7.44, 41.78], [1.56, 8.94, 40.86], [0.63, 7.44, 39.96], [3.03, 8.94, 39.52], [3.96, 7.44, 38.62], [0.09, 8.94, 37.72], [2.49, 7.44, 37.28], [1.56, 8.94, 36.38], [0.63, 7.44, 35.48], [3.03, 8.94, 35.04], [3.96, 7.44, 34.14], [0.09, 8.91, 33.19], [2.5, 7.44, 32.74], [1.61, 8.93, 31.86], [0.71, 7.43, 30.75], [3.1, 8.96, 30.43], [3.94, 7.41, 29.54], [4.43, 9.53, 28.19]], "largest_force_eV_per_A": 0.099}, "notes_on_the_results": {"warnings": ["AlF₃'s bare levels, and so the dipole, are those of its partly filled plane, and may be far from a real surface's. So may the line-up, where the crystals hardly bond."]}, "run_times": ["structure search with the learned potential PET-MAD and D3 (264 atoms): 891 s on 16 vCPUs (AMD EPYC).", "r²SCAN+rVV10 potentials and edges of a bulk crystal in our DFT code, 2 runs (6 to 8 atoms): 3 to 9 s each on 16 vCPUs (AMD EPYC).", "HSE06 band edges of a bulk crystal in our DFT code, 2 runs (6 to 8 atoms): 5 to 10 s each on 16 vCPUs (Intel Xeon).", "r²SCAN+rVV10 relaxation of a slab in our DFT code, 3 runs (120 to 264 atoms): 117 to 993 s each on 16 vCPUs (AMD EPYC).", "r²SCAN+rVV10 single point of a slab in our DFT code, 3 runs (120 to 264 atoms): 66 to 451 s each on 16 vCPUs (AMD EPYC)."]}